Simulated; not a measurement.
{"formula": "V12IrPt3", "space_group": "Pmmm", "property": "magnetic ground state among collinear orders", "method": {"name": "r²SCAN", "program": "dft", "known_error": "On metals of V to Ni other than oxides and halides in our tests, it told rightly whether a magnet has a net moment or is an antiferromagnet in 82 of 96, made strong magnets' net moments 14% too large on average, and gave moments to 13 of 22 that have no magnetic order. Its competing phases and elements may have used any of our builds. Put on one zero, their energies agreed within 0.13 meV per atom in nine of ten, but about one magnetic run in fifty ended in another state."}, "notes": ["The moments are spins alone, and a site's is that within a sphere whose radius is about 0.4 of its atom's shortest bond.", "A label such as V1 counts that element's sites, in the structure's order.", "The values with spin–orbit coupling rest on a further run, with no atom moved and the spins started along c. All the others leave it out.", "Plain r²SCAN's moments in the antiferromagnetic metals that we tested were about right where the measured ones are large, but 1 to 2 μB too high where those are about 2 μB or less. Plain r²SCAN also gives moments, small or large, to many metals that have no magnetic order."], "caution": "Some of these results are doubtful; see the notes after them.", "values": {"magnetic_order": "antiferromagnetic", "kind_of_order_is_decided_in_this_method": true, "net_moment_μB_per_formula_unit": 0.0, "site_moments_μB": {"V1": [0.37, -0.37], "V2": [0.85, -0.85]}, "with_spin_orbit": {"sizes_of_spin_moments_μB": {"V": {"from": 0.0, "to": 0.8}}}, "without_it_on_the_same_k_points": {"sizes_of_spin_moments_μB": {"V": {"from": 0.0, "to": 0.85}}}, "list_of_orders": [{"order": "the ground state's order (spins opposed in all of the V1–V1 pairs at 2.37 Å)", "energy_meV_per_magnetic_atom": -21}, {"order": "no moments", "energy_meV_per_magnetic_atom": 0}]}, "structure": {"cell": {"a": 4.782, "b": 4.779, "c": 9.563}, "sites": [["V", "2i", 0.252, 0, 0], ["V", "2j", 0.2493, 0, 0.5], ["V", "2r", 0, 0.5, 0.1238], ["V", "2r", 0, 0.5, 0.3739], ["V", "4v", 0.5, 0.2525, 0.2478], ["Ir", "1f", 0.5, 0.5, 0], ["Pt", "1h", 0.5, 0.5, 0.5], ["Pt", "2q", 0, 0, 0.249]], "relaxed_in": "r²SCAN", "starting_structure": "a guess, made by putting other elements into another crystal's structure, and relaxing or resizing it with learned potentials"}, "ground_state": {"method": "r²SCAN", "program": "dft", "energy_above_hull_meV_per_atom": 3}, "notes_on_the_results": {"notes": ["By their coarse meshes of k-points, the list's energies can be several meV off.", "Spins are opposed in all of the V2–V2 pairs at 2.39 Å. The spins form alternating (100) layers, 2.4 Å apart.", "This is the lowest state found from 13 collinear starts. The list's distances and energies, per magnetic atom, are from rougher runs with fewer k-points, on the structure relaxed from parallel spins. With the two compared states relaxed and with the full k-points, this state lies 25 meV per magnetic atom below the state without moments. The atoms that count as magnetic here are 1/6 of the V."]}}